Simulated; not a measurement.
{"formula": "Fr2LiTaS4", "space_group": "Fddd", "property": "orbital make-up of the electronic states", "method": {"name": "r²SCAN+rVV10, with Löwdin's projections of the states", "program": "our DFT code", "known_error": "In our tests on 61 crystals, our DFT code and VASP agreed within 0.05 eV on a centre and 1 point on a share nine times in ten, but another choice of orbitals often changes a share by 10 to 60% of itself, and typically moves a centre by 0.1 eV, or by 0.3 for an early metal's d and 0.7 for a metal's p."}, "notes": ["Our DFT code projects the states on free atoms' orbitals, made orthogonal by Löwdin's method, and our own script averages over energy, so counts and shares are approximate.", "A shell's centre is the mean energy of the middle 80% of its filled states, over all its element's atoms, and its marks are the means around their 10% and 90% points. Its count includes its share of the bonds, so a formally empty shell has one too.", "Energies are from the valence-band top, and states are counted down to −17 eV. A shell may have gaps between its marks, so its centre is a mean and needn't be a level. Weight in a distant band can pull a mark far out, and the centre too.", "The shares of the highest filled and the lowest empty state are means over any states that are degenerate with them. Those within 0.3 eV can differ, since a flatter band nearby can outweigh that state.", "The rest of the states lies in shells that aren't named, such as most elements' outer s, or in no orbital, as between the atoms. Most metals' empty p shells aren't projected on, so their neighbours' counts and shares take in part of that weight.", "These states are calculated without spin–orbit coupling, which would split Ta 5d.", "The remaining notes are on the crystal's structure and ground state.", "Nearly all the compounds of Fr from which the hull is built are copies of like elements' compounds, so a missing competing phase is likelier than usual.", "The gap in r²SCAN+rVV10 is typically 20 to 30% too narrow, by our tests."], "values": {"filled_shells": {"Ta 5d": {"electrons_per_atom": 3.7, "centre_eV": null, "lower_mark_eV": null, "upper_mark_eV": -1.8}, "S 3p": {"electrons_per_atom": 4.8, "centre_eV": -1.44, "lower_mark_eV": -2.6, "upper_mark_eV": -0.3}}, "shares_within_0.3_eV_of_the_valence_band_top_percent": {"S 3p": 97, "the rest": 3}, "shares_within_0.3_eV_of_the_conduction_band_bottom_percent": {"Ta 5d": 59, "S 3p": 22, "the rest": 19}, "shares_of_the_highest_filled_state_percent": {"S 3p": 98, "the rest": 1}, "shares_of_the_lowest_empty_state_percent": {"Ta 5d": 59, "S 3p": 19, "the rest": 22}}, "structure": {"origin_choice": 2, "cell": {"a": 5.923, "b": 14.062, "c": 24.817}, "sites": [["Fr", "16g", 0.125, 0.125, 0.2999], ["Li", "8a", 0.125, 0.125, 0.125], ["Ta", "8b", 0.125, 0.125, 0.625], ["S", "32h", 0.1058, 0.282, 0.8241]], "relaxed_in": "r²SCAN+rVV10", "starting_structure": "a guess, made by putting other elements into another crystal's structure, with its cell estimated from like compounds, by learned potentials and a fit to DFT's volumes"}, "ground_state": {"method": "r²SCAN+rVV10", "program": "our DFT code", "energy_above_hull_meV_per_atom": 0, "magnetic_order": "none"}, "notes_on_the_results": {"notes": ["Part of Ta 5d lies far down, among the s bands, which pull its lower mark down to −8.5 eV, and can pull its centre too, which comes out at −2.45 eV, so neither is given as a value."]}, "run_times": {"this_property": ["Our DFT code, r²SCAN+rVV10 single point with density of states (16 atoms, 5×5×5 k-mesh, 11×11×11 k-mesh for the density of states): 81 s on 16 vCPUs (Intel Xeon)."]}}